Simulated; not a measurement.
{"reaction": "SiCl(CH3)3 + AlH3 → SiHCl(CH3)2 + AlH2(CH3)", "what": "Exchange of ligands in the gas: CH3 on Si changes places with H on the Al of AlH3.", "about": "One reaction of two uncharged molecules in the gas. The first is a precursor for atomic layer or chemical vapour deposition, a fragment of one or the product of its earlier exchanges, and the other a co-reactant, etchant, by-product or radical that it may meet. Such reactions run where doses overlap, and are only analogues of those on a surface. The reaction was listed by rule, so the same pair may react faster in another way, and its molecules may never have been made. Each is taken as a monomer, though some, such as BH3 and many of Al's, dimerise. Formulas show which atoms are joined, and no multiple bonds.", "method": {"program": "PySCF 2.15.1, in Gaussian basis sets with density fitting. Elements beyond Kr have scalar-relativistic core potentials, and lighter ones no relativity.", "search": "The learned potential OrbMol-v2 searched each molecule's shapes, conformers and spins. It sought the path from random guesses with the bonds half made, and by drawing the free molecules together, and followed each saddle down on both sides. Isomers of one complex are taken to interconvert freely.", "structures": "The lowest few forms of each molecule and the lowest path's saddles were relaxed in ωB97X-D3(BJ), in def2-TZVP with def2-SVP on C and H. So were that path's intermediates, and the reactants' complex and the deepest one where the potential binds them by over 34 kJ/mol, in one whole spin. That functional also gave the harmonic vibrations (by finite differences), the dipoles, the Mayer bond orders and the Hirshfeld charges, whose free atoms are spherical, spin-restricted Hartree–Fock ones.", "energies": "Single points on those structures in def2-TZVPD, with no counterpoise correction. ωB97M-V is the main method, and each molecule has the spin that is lowest in it. Open shells are unrestricted, and so is a singlet saddle, pair's complex or molecule with a partly filled d shell, where ωB97X-D3(BJ) finds that lower. Those states were tested for stability only in that functional, from which the others start. The d⁰ molecules of Cr, Ru and Os were tested too, unless a doubt says otherwise, but are taken as open shells only where all four functionals prefer that by 8 kJ/mol or more, since exact exchange favours it. Other singlet molecules are restricted and untested. r²SCAN has no exact exchange, and usually puts barriers too low. Spin–orbit coupling is left out, but for the levels of free O, OH and halogen atoms, which are from separate first-order PBE0 runs in our DFT code.", "CCSD(T)": "On restricted Hartree–Fock orbitals with a frozen core, in def2-TZVPP, plus MP2's change on going to def2-QZVPP. It isn't extrapolated to a complete basis. Transition metals' outer s and p shells, and the d shells of Ga to Br and In to I, are correlated in these valence bases with no counterpoise correction, which overbinds their saddles and complexes (by up to 26 kJ/mol, or 39%, in a few tests in MP2).", "thermal_terms": "Ideal gases at 1 bar, of rigid rotors with unscaled harmonic vibrations, each in one conformer. The entropy of modes under about 100 cm⁻¹ is damped by Grimme's formula. All the methods share these terms.", "rates": "Transition-state theory from the free reactants over each saddle, with Eckart's tunnelling. That is in series with their meeting, as hard spheres 5 Å across, and with the products' parting, by detailed balance with such a meeting (or for a single product, with its falling apart at kT/h). They're forward rates, in the limit of high pressure, with any complex in a steady state. An error of 10 kJ/mol changes one eightfold at 300 °C. The shared entropies' error can be tenfold too, and isn't in the spread."}, "known_errors": ["Against measurements on small molecules, ωB97M-V missed three of our five marks. Its reaction enthalpies are off by 7 kJ/mol on average (8%) in 27 cases with no transition metal, which passed, and by 20 (24%) in 14 with one, which missed. Its 16 rates of abstraction are off threefold on average, which passed. Its 12 other rates are off twentyfold, and their changes between like cases by 106%, which missed. The worst are its only two of transition metals: Ti(NMe2)4 with NH3 is ten million times too slow, for no known reason, and Fe(CO)4 with H2, which changes spin, 20,000 times too fast. Its 20 activation energies are off by 7 kJ/mol (42%), which missed. In that order CCSD(T), which lacks that Ti case, is off by 6%, 16%, elevenfold, eightfold and 21%. Four more cases have no calculated rate. Nearly all the rates are of silanes and germanes, and none is of Mo, W, Ru, Rh or Ir, nor of an exchange between centres, a silylation, an addition to an oxo or a transfer of O.", "In 47 random cases with a rate, most of them small, a separate search from other random starts gave one over ten times higher in 1 (2%), by 300,000 times, and over ten times lower in 2.", "DFT refines only the potential's lowest saddle for a stage, unless that fails. "], "molecules": {"SiCl(CH3)3": {"spin": "singlet", "reacting_bonds": ["Si–C 1.86 Å, order 1.15"], "charges_e": ["Si +0.39"], "dipole_D": 2.32, "symmetry_number": 3}, "AlH3": {"spin": "singlet", "reacting_bonds": ["Al–H 1.59 Å, order 0.95"], "charges_e": ["Al +0.49"], "dipole_D": 0.0, "symmetry_number": 6}, "SiHCl(CH3)2": {"spin": "singlet", "reacting_bonds": ["Si–H 1.48 Å, order 0.95"], "charges_e": ["Si +0.37"], "dipole_D": 2.2, "symmetry_number": 1}, "AlH2(CH3)": {"spin": "singlet", "reacting_bonds": ["Al–C 1.95 Å, order 1.07"], "charges_e": ["Al +0.52"], "dipole_D": 0.82, "symmetry_number": 2}}, "reaction_enthalpy_at_298_K_kJ_mol": {"ωB97M-V": 8.8, "PW6B95-D3(BJ)": 6.2, "PBE0-D3(BJ)": 7.8, "r²SCAN-D4": 6.4, "CCSD(T)": 8.2, "range": "2.6 kJ/mol, of values near zero", "signs": "agree"}, "of_which_zero_point_kJ_mol": 2.6, "reaction_entropy_at_298_K_J_mol_K": 36.3, "ωB97M-V_reaction_free_energy_at_1_bar_kJ_mol": {"100 °C": -4.5, "200 °C": -7.6, "300 °C": -10.7, "400 °C": -13.7}, "paths": [{"whole_spin": "singlet", "tries": 128, "path": "The lowest found. A lower one may exist.", "stages": [{"saddle_between": "the reactants' complex and the products' complex, by descents on the potential, whose saddle is like this one", "imaginary_mode_cm-1": "262i", "enthalpy_over_the_free_reactants_at_298_K_kJ_mol": {"ωB97M-V": 94.0, "PW6B95-D3(BJ)": 81.4, "PBE0-D3(BJ)": 78.9, "r²SCAN-D4": 76.7, "CCSD(T)": 97.1, "range": "20.4 kJ/mol, 24% of their mean size", "signs": "agree"}, "of_which_zero_point_kJ_mol": 13.5, "entropy_at_298_K_J_mol_K": -152.1, "parting": ["Si–C 2.45 Å, order 0.42", "Al–H 1.67 Å, order 0.41"], "forming": ["Si–H 1.64 Å, order 0.48", "Al–C 2.03 Å, order 0.73"], "other_bonds_between_the_two": ["Si–Al 2.65 Å, order 0.30"], "charge_on_the_first_reactants_atoms_e": 0.06, "structure_Å": "C 0.00 0.00 0.00; H 1.08 0.03 0.23; H -0.44 0.96 0.31; H -0.13 -0.10 -1.09; Si -0.80 -1.45 0.84; C -0.06 -3.13 0.50; H 1.02 -3.12 0.71; H -0.53 -3.88 1.15; H -0.24 -3.43 -0.54; C -2.36 -0.33 2.36; H -2.56 0.31 3.25; H -3.11 -1.13 2.41; H -2.59 0.33 1.52; Cl -2.63 -1.76 -0.17; Al -0.59 -0.54 3.33; H 0.22 0.82 3.32; H 0.16 -1.48 2.17; H -0.77 -1.50 4.57"}], "lowest_complexes_found": [{"what": "the reactants' complex", "enthalpy_over_the_free_reactants_at_298_K_kJ_mol": {"ωB97M-V": -45.9, "PW6B95-D3(BJ)": -49.1, "PBE0-D3(BJ)": -49.6, "r²SCAN-D4": -49.0, "range": "3.7 kJ/mol, 8% of their mean size", "signs": "agree"}, "entropy_at_298_K_J_mol_K": -124.8, "parting": ["Si–C 1.85 Å, order 1.18", "Al–H 1.60 Å, order 0.92"], "forming": ["Si–H 3.40 Å, order 0.00", "Al–C 3.65 Å, order 0.00"], "other_bonds_between_the_two": ["Cl–Al 2.48 Å, order 0.39"], "charge_on_the_first_reactants_atoms_e": 0.27}]}], "rates": {"°C": [100, 200, 300, 400], "log10_rate_constant_cm3_per_molecule_and_s": {"ωB97M-V": [-27.6, -24.7, -22.8, -21.4], "PW6B95-D3(BJ)": [-25.8, -23.3, -21.6, -20.5], "PBE0-D3(BJ)": [-25.5, -23.0, -21.4, -20.3], "r²SCAN-D4": [-25.1, -22.8, -21.2, -20.1], "CCSD(T)": [-28.0, -25.0, -23.1, -21.7], "range": [2.9, 2.2, 1.9, 1.6]}, "ωB97M-V_log10_chance_per_collision": [-18.2, -15.4, -13.5, -12.2], "ωB97M-V_limited_at_300_°C_by": "a saddle", "ωB97M-V_tunnelling_factor_at_the_highest_saddle": [1.0, 1.0, 1.0, 1.0]}, "run_times": ["search over shapes, conformers and spins, with the learned potential OrbMol-v2, 4 runs (4 to 14 atoms): 13 to 29 s each on 4 vCPUs (AMD EPYC, Intel Xeon).", "ωB97X-D3(BJ) relaxations and vibrations, and single points in four functionals, in PySCF (14 atoms): 279 s on 8 vCPUs (Intel Xeon).", "ωB97X-D3(BJ) relaxations and vibrations, and single points in four functionals, in PySCF, 3 runs (4 to 11 atoms): 15 to 248 s each on 4 vCPUs (AMD EPYC).", "search for a reaction's path, with the learned potential OrbMol-v2, 2 runs (18 atoms): 283 to 457 s each on 16 vCPUs (AMD EPYC, Intel Xeon).", "ωB97X-D3(BJ) saddle search and vibrations, and single points in four functionals, in PySCF (18 atoms): 715 s on 8 vCPUs (Intel Xeon).", "ωB97X-D3(BJ) relaxation of a complex, its vibrations, and single points in four functionals, in PySCF (18 atoms): 1,020 s on 8 vCPUs (AMD EPYC).", "CCSD(T) in a triple-zeta basis, and MP2 in that and a quadruple-zeta one, in PySCF, 2 runs (14 to 18 atoms): 504 to 1,327 s each on 16 vCPUs (AMD EPYC).", "CCSD(T) in a triple-zeta basis, and MP2 in that and a quadruple-zeta one, in PySCF, 2 runs (4 to 7 atoms): 7 to 32 s each on 4 vCPUs (AMD EPYC).", "CCSD(T) in a triple-zeta basis, and MP2 in that and a quadruple-zeta one, in PySCF (11 atoms): 328 s on 8 vCPUs (AMD EPYC)."]}